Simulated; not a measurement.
{"material": "P2₁/m TiS₃(001) on C2/c CaAl₄O₇(110)", "family": "junctions of semiconductors and insulators", "design": {"substrate": "CaAl4O7", "film": "TiS3", "fit": 1}, "method": "One abrupt interface between two stoichiometric slabs in vacuum, at 0 K, with the film strained to the substrate. Indices are on the axes of each space group's standard setting. Each crystal was relaxed beforehand in r²SCAN+rVV10 in VASP. The learned potential PET-MAD ranked its faces and endings, and with D3 chose the arrangement, and but for magnetic metals and some other magnets set the film's thinning and inner displacements and each slab's far face, which DFT holds as they are. r²SCAN+rVV10 in our DFT code (PAW, 480 eV, dipole correction) relaxed up to 6 Å on each side of the interface, and the same atoms of each slab alone, for up to three pairs of endings. The values are those of the pair with the highest work of separation less the cost of its two cuts, which is the potential's less what the bare slabs gain in DFT. Band edges are those of the unstrained bulk crystals in HSE06, plus any spin–orbit shift from r²SCAN in VASP, lined up by the atoms' potentials in each slab's middle, and followed to the interface along any field there.", "check_against_measurements": {"summary": "The valence offsets were compared with published measurements on 103 pairs, whatever face was measured, and the conduction offsets on 40, many of them derived from measured gaps. They were 0.91 and 0.93 eV off (root mean square). Half of the valence offsets were within 0.38 eV, but 19 missed by over 1 eV, and the worst by 3.9 eV. Sorted afterwards, those with a face that is said to be made neutral by a partly filled plane, or with a warning of a field, did no better than predicting no change, and those with a gap of over 6 eV were about 1.2 eV off. The work and the dipole are unchecked. About a fifth of the library was added after this comparison: most of its magnets, ordered alloys and semimetals, every crystal of over 24 atoms, and those with Pr, Nd or a noble gas.", "properties": {"valence offset": {"bar": "missed, with a mean error in a change of 0.92 eV, against a bar of 0.35 and 1.76 for predicting no change", "least_change_taken_as_resolved": "0.95 eV"}, "conduction offset": {"bar": "missed, with a mean error in a change of 0.70 eV, against a bar of 0.35 and 1.42 for predicting no change", "least_change_taken_as_resolved": "0.95 eV"}}}, "warnings": ["Nothing tests how far the two crystals would react in time, or whether this interface could be grown. Other faces, endings or oxygen contents can give very different values."], "substrate": {"formula": "CaAl4O7", "space_group": "C2/c", "lattice_lengths_A": [12.825, 8.862, 5.441], "face": "(110)", "cells_in_the_ending": 1, "outer_planes_before_relaxing": "AlO, O₂ at 0.6 Å, Ca at 0.9 Å, AlO at 1.3 Å", "on_the_relaxed_bare_face": "each element's outermost atom lies at a depth of 0.0 Å for O, 0.5 Å for Al and 1.0 Å for Ca", "hse06_gap_eV": 5.88, "r2scan_rvv10_gap_without_spin_orbit_coupling_eV": 4.73, "spin_orbit_coupling_included": false, "bare_ionisation_energy_eV": 7.37, "bare_electron_affinity_eV": 1.49}, "film": {"formula": "TiS3", "space_group": "P2_1/m", "lattice_lengths_A": [4.988, 3.403, 8.81], "face": "(001)", "cells_in_the_ending": 1, "outer_planes_before_relaxing": "S₂, Ti at 1.5 Å, S at 2.4 Å", "on_the_relaxed_bare_face": "each element's outermost atom lies at a depth of 0.0 Å for S and 1.5 Å for Ti", "note": "The lattice lengths are the unstrained crystal's, and the bare levels the strained film's.", "hse06_gap_eV": 1.09, "r2scan_rvv10_gap_without_spin_orbit_coupling_eV": 0.49, "spin_orbit_coupling_included": false, "bare_ionisation_energy_eV": 5.74, "bare_electron_affinity_eV": 4.65}, "fit": "5 cells of TiS₃(001) on 2 of CaAl₄O₇(110), with [120] along [1-12], in 82.4 Å² and 264 atoms; the film is strained by +1.6% and −4.4% in the plane and +1.5% along its normal", "values": {"valence_offset_eV": 1.0, "conduction_offset_eV": -3.79, "work_of_separation_J_per_m2": 0.43, "shortest_distance_across_A": 2.52, "interface_dipole_eV": -0.63, "alignment": "straddling (type I), with the lower conduction edge in TiS₃ and the higher valence edge in TiS₃"}, "standard_errors": {}, "definitions": {"valence_offset_eV": "The film's valence edge less the substrate's.", "conduction_offset_eV": "The film's conduction edge less the substrate's.", "work_of_separation_J_per_m2": "The energy to part the interface into two relaxed slabs, with the film still strained.", "shortest_distance_across_A": "The shortest distance between an atom of the substrate and one of the film.", "interface_dipole_eV": "How far joining raises the film's levels against the substrate's, from where a common vacuum level puts them."}, "search": ["the learned potential PET-MAD, with D3's dispersion, relaxed 32 placings, and has a work of separation of 0.52 J/m² for this one", "CaAl₄O₇ ends, before relaxing and in one cell of its face, in AlO, O₂ at 0.6 Å, Ca at 0.9 Å, AlO at 1.3 Å", "TiS₃ ends, before relaxing and in one cell of its face, in S₂, Ti at 1.5 Å, S at 2.4 Å"], "other_endings": [], "bonding": "shortest distance across 2.52 Å (S–Al, the film's atom first); contacts within 1.17 times their covalent radii and 0.7 Å of both atoms' shortest: S–Al 2.4 per nm² at 2.52 Å", "structure": {"cell_A": [[3.602, 7.574, 0.0], [-7.28, 7.574, 0.0], [0.0, 0.0, 60.48]], "symbols": "O Al O O Ca Al O Al O O Al O O Al O O Al O Al Ca O O Al O O Al O O Ca Al O Al O O Al O O Al O O Al O Al Ca O O Al O O Al O O Ca Al O Al O O Al O O Al O O Al O Al Ca O O Al O O Al O O Ca Al O Al O O Al O O Al O O Al O Al Ca O O Al O O Al O O Ca Al O Al O O Al O O Al O O Al O Al Ca O O Al O O Al O O Ca Al O Al O O Al O O Al O O Al O Al Ca O O Al O S S Ti S S Ti S S S S Ti S S Ti S S S S Ti S S Ti S S S S Ti S S Ti S S S S Ti S S Ti S S S S Ti S S Ti S S S S Ti S S Ti S S S S Ti S S Ti S S S S Ti S S Ti S S S S Ti S S Ti S S S S Ti S S Ti S S S S Ti S S Ti S S S S Ti S S Ti S S S S Ti S S Ti S S S S Ti S S Ti S S", "substrate_atoms": 144, "positions_from_the_learned_potential_A": [[2.7, 5.92, 7.04], [-1.3, 5.22, 7.52], [-5.18, 9.49, 7.67], [-0.08, 6.34, 7.8], [-6.9, 8.29, 7.99], [1.55, 6.05, 8.35], [-3.09, 11.34, 8.43], [-4.71, 10.55, 8.88], [1.46, 4.41, 9.14], [2.26, 7.3, 9.31], [-0.07, 3.7, 9.8], [0.31, 2.02, 10.02], [-4.23, 9.95, 10.48], [-3.67, 8.29, 10.65], [-0.59, 4.67, 11.11], [0.2, 7.55, 11.19], [-6.4, 8.87, 11.52], [-2.53, 8.14, 12.02], [0.09, 5.97, 12.02], [-4.16, 11.36, 12.44], [1.7, 5.65, 12.62], [-5.89, 9.85, 12.84], [2.81, 6.86, 13.27], [-1.02, 6.2, 13.37], [-2.74, 10.94, 14.27], [0.72, 2.71, 14.37], [2.13, 7.29, 14.8], [1.82, 3.91, 15.02], [0.4, 5.78, 15.2], [-3.84, 11.18, 15.62], [0.61, 1.42, 15.62], [-2.8, 8.27, 16.13], [-3.95, 9.59, 16.44], [-3.16, 12.49, 16.51], [-5.52, 8.88, 16.97], [0.4, 7.2, 17.18], [3.12, 7.54, 17.65], [-3.68, 13.44, 17.86], [-6.03, 9.82, 18.32], [2.04, 5.16, 18.39], [0.88, 6.48, 18.7], [-0.68, 5.75, 19.21], [-5.35, 11.14, 19.21], [-2.32, 8.97, 19.63], [-3.74, 10.84, 19.8], [1.4, 7.46, 20.03], [-0.79, 4.47, 20.46], [0.82, 3.81, 20.56], [-6.34, 8.55, 21.46], [-4.73, 7.89, 21.56], [-3.31, 12.47, 21.99], [-3.62, 9.09, 22.21], [-5.04, 10.96, 22.39], [-0.17, 1.22, 22.81], [0.62, 6.61, 22.8], [-0.95, 5.87, 23.32], [3.35, 7.21, 23.63], [0.49, 2.54, 23.72], [1.77, 6.46, 24.17], [-4.9, 12.39, 24.32], [-0.34, 5.18, 24.8], [-0.03, 3.48, 25.07], [1.37, 7.41, 25.54], [-3.4, 10.37, 25.59], [-4.49, 11.77, 25.93], [1.18, 3.44, 26.4], [-3.52, 8.72, 26.31], [-0.48, 6.54, 26.78], [-0.06, 0.99, 27.21], [-3.94, 12.79, 27.16], [-6.11, 9.7, 27.54], [-4.65, 8.84, 27.63], [-2.74, 5.92, 7.04], [-3.14, 12.8, 7.52], [0.26, 9.49, 7.67], [-5.52, 6.34, 7.8], [-1.46, 8.29, 7.99], [-3.9, 6.05, 8.35], [-1.25, 3.77, 8.43], [0.73, 10.55, 8.88], [-3.98, 4.41, 9.14], [-3.18, 7.3, 9.31], [-1.91, 11.27, 9.8], [-1.52, 9.59, 10.02], [1.21, 9.95, 10.48], [1.77, 8.29, 10.65], [-2.43, 12.24, 11.11], [-5.25, 7.55, 11.19], [-0.95, 8.87, 11.52], [2.91, 8.14, 12.02], [-5.35, 5.97, 12.02], [-2.32, 3.78, 12.44], [-3.74, 5.65, 12.62], [-0.44, 9.85, 12.84], [-2.63, 6.86, 13.27], [-2.86, 13.77, 13.37], [-0.9, 3.36, 14.27], [-1.12, 10.28, 14.37], [-3.31, 7.29, 14.8], [-3.62, 3.91, 15.02], [-5.04, 5.78, 15.2], [-2.01, 3.6, 15.62], [-1.23, 9.0, 15.62], [2.64, 8.27, 16.13], [1.49, 9.59, 16.44], [-1.33, 4.92, 16.51], [-0.08, 8.88, 16.97], [-5.04, 7.2, 17.18], [-2.32, 7.54, 17.65], [-1.84, 5.87, 17.86], [-0.59, 9.82, 18.32], [-3.4, 5.16, 18.39], [-4.56, 6.48, 18.7], [-2.52, 13.32, 19.21], [0.09, 11.14, 19.21], [-0.48, 1.39, 19.63], [-1.9, 3.26, 19.8], [-4.05, 7.46, 20.03], [-2.63, 12.04, 20.46], [-1.02, 11.38, 20.56], [-0.9, 8.55, 21.46], [0.72, 7.89, 21.56], [-1.47, 4.9, 21.99], [1.82, 9.09, 22.21], [-3.2, 3.39, 22.39], [-2.01, 8.77, 22.82], [-4.81, 6.56, 22.74], [-2.8, 13.44, 23.31], [-2.13, 7.17, 23.62], [-1.32, 10.09, 23.72], [-3.71, 6.41, 24.15], [-3.1, 4.78, 24.4], [-2.16, 12.76, 24.78], [-1.83, 11.06, 25.05], [-4.25, 7.45, 25.4], [-1.56, 2.78, 25.71], [-2.68, 4.18, 26.03], [-0.7, 10.98, 26.47], [1.94, 8.73, 26.51], [-6.01, 6.64, 26.73], [-1.89, 8.4, 26.79], [-2.1, 5.21, 27.24], [-0.82, 9.54, 27.46], [0.67, 8.76, 27.7], [-0.21, 10.05, 53.44], [-1.45, 12.79, 53.43], [-4.08, 6.88, 51.9], [-2.98, 4.6, 51.03], [-5.53, 6.12, 50.11], [-0.83, 11.42, 49.24], [-3.46, 5.52, 47.71], [-2.52, 3.72, 47.68], [-5.5, 5.98, 44.6], [-0.96, 11.75, 44.57], [-3.58, 5.85, 43.05], [-2.49, 3.57, 42.17], [-1.43, 12.66, 41.25], [-0.33, 10.39, 40.37], [-2.96, 4.49, 38.84], [-4.22, 7.23, 38.82], [-1.4, 12.52, 35.73], [-0.46, 10.72, 35.7], [-3.08, 4.82, 34.18], [-4.18, 7.05, 33.34], [-0.92, 11.64, 32.38], [-5.63, 6.29, 31.53], [-2.39, 3.46, 29.96], [-3.78, 6.33, 29.81], [1.98, 5.5, 53.44], [0.74, 8.25, 53.43], [-1.89, 2.33, 51.9], [2.81, 7.63, 51.03], [0.26, 9.15, 50.11], [1.36, 6.88, 49.24], [2.33, 8.55, 47.71], [-4.01, 14.32, 47.68], [0.29, 9.01, 44.6], [1.24, 7.21, 44.57], [2.21, 8.88, 43.05], [-3.97, 14.18, 42.17], [0.76, 8.12, 41.25], [1.86, 5.84, 40.37], [2.83, 7.52, 38.84], [-2.02, 2.68, 38.82], [0.79, 7.98, 35.73], [1.74, 6.17, 35.7], [2.71, 7.84, 34.18], [-1.98, 2.56, 33.32], [1.26, 7.09, 32.39], [0.16, 9.42, 31.53], [-3.89, 14.01, 29.94], [-1.55, 1.61, 30.12], [-3.11, 8.53, 53.44], [-4.35, 11.28, 53.43], [-3.38, 12.94, 51.9], [-2.28, 10.66, 51.03], [-4.83, 12.18, 50.11], [-3.73, 9.91, 49.24], [-2.76, 11.58, 47.71], [-1.82, 9.78, 47.68], [-4.79, 12.04, 44.6], [-3.85, 10.24, 44.57], [-2.88, 11.91, 43.05], [-1.78, 9.63, 42.17], [-4.32, 11.15, 41.25], [-3.23, 8.87, 40.37], [-2.26, 10.55, 38.84], [-3.51, 13.29, 38.82], [-4.29, 11.0, 35.73], [-3.35, 9.2, 35.7], [-2.38, 10.87, 34.18], [-3.49, 13.14, 33.31], [-3.82, 10.12, 32.38], [-4.88, 12.37, 31.48], [-1.67, 9.54, 29.78], [-2.99, 12.19, 30.02], [-0.92, 3.99, 53.44], [-2.16, 6.73, 53.43], [-1.18, 8.39, 51.9], [-0.09, 6.12, 51.03], [-2.63, 7.64, 50.11], [-1.54, 5.36, 49.24], [-0.57, 7.04, 47.71], [0.37, 5.23, 47.68], [-2.6, 7.5, 44.6], [-1.66, 5.69, 44.57], [-0.69, 7.37, 43.05], [0.41, 5.09, 42.17], [-2.13, 6.61, 41.25], [-1.04, 4.33, 40.37], [-0.07, 6.0, 38.84], [-1.32, 8.74, 38.82], [-2.1, 6.46, 35.73], [-1.16, 4.66, 35.7], [-0.19, 6.33, 34.18], [-1.29, 8.62, 33.32], [-1.64, 5.58, 32.38], [-2.79, 7.85, 31.56], [0.47, 4.97, 29.96], [-0.84, 7.69, 30.14], [-6.0, 7.02, 53.44], [0.03, 2.19, 53.43], [1.01, 3.85, 51.9], [-5.18, 9.15, 51.03], [-0.44, 3.09, 50.11], [-6.63, 8.39, 49.24], [-5.65, 10.07, 47.71], [-4.71, 8.26, 47.68], [-0.41, 2.95, 44.6], [0.53, 1.15, 44.57], [-5.77, 10.4, 43.05], [-4.68, 8.12, 42.17], [0.06, 2.06, 41.25], [-6.13, 7.36, 40.37], [-5.15, 9.03, 38.84], [0.87, 4.2, 38.82], [0.09, 1.92, 35.73], [-6.25, 7.69, 35.7], [-5.28, 9.36, 34.18], [0.93, 4.05, 33.28], [-6.74, 8.6, 32.41], [-0.55, 3.3, 31.51], [-4.74, 8.07, 30.25], [1.29, 3.1, 29.83]], "relaxed_positions_A": [[2.7, 5.92, 7.04], [-1.3, 5.22, 7.52], [-5.18, 9.49, 7.67], [-0.08, 6.34, 7.8], [-6.9, 8.29, 7.99], [1.55, 6.05, 8.35], [-3.09, 11.34, 8.43], [-4.71, 10.55, 8.88], [1.46, 4.41, 9.14], [2.26, 7.3, 9.31], [-0.07, 3.7, 9.8], [0.31, 2.02, 10.02], [-4.23, 9.95, 10.48], [-3.67, 8.29, 10.65], [-0.59, 4.67, 11.11], [0.2, 7.55, 11.19], [-6.4, 8.87, 11.52], [-2.53, 8.14, 12.02], [0.09, 5.97, 12.02], [-4.16, 11.36, 12.44], [1.7, 5.65, 12.62], [-5.89, 9.85, 12.84], [2.81, 6.86, 13.27], [-1.02, 6.2, 13.37], [-2.74, 10.94, 14.27], [0.72, 2.71, 14.37], [2.13, 7.29, 14.8], [1.82, 3.91, 15.02], [0.4, 5.78, 15.2], [-3.84, 11.18, 15.62], [0.61, 1.42, 15.62], [-2.8, 8.27, 16.13], [-3.95, 9.59, 16.44], [-3.16, 12.49, 16.51], [-5.52, 8.88, 16.97], [0.4, 7.2, 17.18], [3.12, 7.54, 17.65], [-3.68, 13.44, 17.86], [-6.03, 9.82, 18.32], [2.04, 5.16, 18.39], [0.88, 6.48, 18.7], [-0.68, 5.75, 19.21], [-5.35, 11.14, 19.21], [-2.32, 8.97, 19.63], [-3.74, 10.84, 19.8], [1.4, 7.46, 20.03], [-0.79, 4.47, 20.46], [0.82, 3.81, 20.56], [-6.34, 8.55, 21.46], [-4.73, 7.89, 21.56], [-3.31, 12.47, 21.99], [-3.62, 9.09, 22.21], [-5.04, 10.96, 22.39], [-0.17, 1.22, 22.81], [0.64, 6.61, 22.8], [-0.93, 5.88, 23.3], [3.37, 7.21, 23.64], [0.5, 2.52, 23.74], [1.79, 6.47, 24.16], [-4.97, 12.38, 24.35], [-0.41, 5.17, 24.8], [-0.03, 3.49, 25.06], [1.34, 7.42, 25.52], [-3.41, 10.37, 25.62], [-4.51, 11.77, 25.94], [1.15, 3.45, 26.42], [-3.54, 8.72, 26.33], [-0.51, 6.53, 26.75], [-0.1, 0.98, 27.19], [-3.96, 12.79, 27.18], [-6.14, 9.69, 27.53], [-4.69, 8.82, 27.62], [-2.74, 5.92, 7.04], [-3.14, 12.8, 7.52], [0.26, 9.49, 7.67], [-5.52, 6.34, 7.8], [-1.46, 8.29, 7.99], [-3.9, 6.05, 8.35], [-1.25, 3.77, 8.43], [0.73, 10.55, 8.88], [-3.98, 4.41, 9.14], [-3.18, 7.3, 9.31], [-1.91, 11.27, 9.8], [-1.52, 9.59, 10.02], [1.21, 9.95, 10.48], [1.77, 8.29, 10.65], [-2.43, 12.24, 11.11], [-5.25, 7.55, 11.19], [-0.95, 8.87, 11.52], [2.91, 8.14, 12.02], [-5.35, 5.97, 12.02], [-2.32, 3.78, 12.44], [-3.74, 5.65, 12.62], [-0.44, 9.85, 12.84], [-2.63, 6.86, 13.27], [-2.86, 13.77, 13.37], [-0.9, 3.36, 14.27], [-1.12, 10.28, 14.37], [-3.31, 7.29, 14.8], [-3.62, 3.91, 15.02], [-5.04, 5.78, 15.2], [-2.01, 3.6, 15.62], [-1.23, 9.0, 15.62], [2.64, 8.27, 16.13], [1.49, 9.59, 16.44], [-1.33, 4.92, 16.51], [-0.08, 8.88, 16.97], [-5.04, 7.2, 17.18], [-2.32, 7.54, 17.65], [-1.84, 5.87, 17.86], [-0.59, 9.82, 18.32], [-3.4, 5.16, 18.39], [-4.56, 6.48, 18.7], [-2.52, 13.32, 19.21], [0.09, 11.14, 19.21], [-0.48, 1.39, 19.63], [-1.9, 3.26, 19.8], [-4.05, 7.46, 20.03], [-2.63, 12.04, 20.46], [-1.02, 11.38, 20.56], [-0.9, 8.55, 21.46], [0.72, 7.89, 21.56], [-1.47, 4.9, 21.99], [1.82, 9.09, 22.21], [-3.2, 3.39, 22.39], [-2.01, 8.78, 22.81], [-4.8, 6.56, 22.75], [-2.78, 13.45, 23.29], [-2.1, 7.18, 23.62], [-1.32, 10.08, 23.73], [-3.67, 6.43, 24.13], [-3.17, 4.77, 24.41], [-2.24, 12.75, 24.79], [-1.84, 11.07, 25.05], [-4.25, 7.45, 25.39], [-1.58, 2.77, 25.68], [-2.69, 4.17, 26.02], [-0.72, 10.98, 26.47], [1.91, 8.74, 26.49], [-6.06, 6.66, 26.65], [-1.92, 8.38, 26.85], [-2.09, 5.16, 27.25], [-0.82, 9.54, 27.44], [0.66, 8.77, 27.7], [-0.23, 10.05, 53.46], [-1.47, 12.79, 53.45], [-4.1, 6.88, 51.92], [-3.0, 4.61, 51.04], [-5.55, 6.13, 50.13], [-0.85, 11.43, 49.26], [-3.48, 5.52, 47.73], [-2.54, 3.72, 47.7], [-5.52, 5.98, 44.62], [-0.97, 11.76, 44.59], [-3.6, 5.85, 43.07], [-2.5, 3.58, 42.19], [-1.45, 12.67, 41.27], [-0.35, 10.39, 40.39], [-2.98, 4.49, 38.86], [-4.23, 7.23, 38.83], [-1.42, 12.52, 35.75], [-0.47, 10.72, 35.72], [-3.1, 4.82, 34.2], [-4.2, 7.05, 33.36], [-0.94, 11.64, 32.39], [-5.65, 6.29, 31.53], [-2.43, 3.46, 29.98], [-3.78, 6.29, 29.87], [1.96, 5.51, 53.46], [0.72, 8.25, 53.45], [-1.91, 2.34, 51.92], [2.79, 7.64, 51.04], [0.24, 9.16, 50.13], [1.34, 6.88, 49.26], [2.31, 8.55, 47.73], [-4.03, 14.32, 47.7], [0.28, 9.01, 44.62], [1.22, 7.21, 44.59], [2.19, 8.88, 43.07], [-3.99, 14.18, 42.19], [0.75, 8.12, 41.27], [1.84, 5.85, 40.39], [2.81, 7.52, 38.86], [-2.04, 2.68, 38.83], [0.78, 7.98, 35.75], [1.72, 6.18, 35.72], [2.69, 7.85, 34.2], [-2.0, 2.56, 33.35], [1.25, 7.09, 32.4], [0.16, 9.41, 31.55], [-3.92, 14.02, 29.96], [-1.57, 1.62, 30.1], [-3.12, 8.54, 53.46], [-4.37, 11.28, 53.45], [-3.39, 12.94, 51.92], [-2.3, 10.67, 51.04], [-4.84, 12.19, 50.13], [-3.75, 9.91, 49.26], [-2.78, 11.58, 47.73], [-1.84, 9.78, 47.7], [-4.81, 12.04, 44.62], [-3.87, 10.24, 44.59], [-2.9, 11.91, 43.07], [-1.8, 9.63, 42.19], [-4.34, 11.15, 41.27], [-3.25, 8.88, 40.39], [-2.28, 10.55, 38.86], [-3.53, 13.29, 38.83], [-4.31, 11.01, 35.75], [-3.37, 9.2, 35.72], [-2.4, 10.88, 34.2], [-3.5, 13.14, 33.33], [-3.84, 10.12, 32.39], [-4.9, 12.38, 31.51], [-1.69, 9.53, 29.81], [-3.03, 12.19, 30.01], [-0.93, 3.99, 53.46], [-2.18, 6.73, 53.45], [-1.2, 8.39, 51.92], [-0.1, 6.12, 51.04], [-2.65, 7.64, 50.13], [-1.56, 5.37, 49.26], [-0.58, 7.04, 47.73], [0.36, 5.24, 47.7], [-2.62, 7.5, 44.62], [-1.68, 5.7, 44.59], [-0.7, 7.37, 43.07], [0.39, 5.09, 42.19], [-2.15, 6.61, 41.27], [-1.06, 4.33, 40.39], [-0.08, 6.0, 38.86], [-1.34, 8.74, 38.83], [-2.12, 6.46, 35.75], [-1.18, 4.66, 35.72], [-0.21, 6.33, 34.2], [-1.31, 8.63, 33.33], [-1.66, 5.57, 32.4], [-2.79, 7.83, 31.58], [0.45, 4.98, 29.99], [-0.86, 7.68, 30.13], [-6.02, 7.02, 53.46], [0.02, 2.19, 53.45], [0.99, 3.85, 51.92], [-5.19, 9.15, 51.04], [-0.46, 3.1, 50.13], [-6.64, 8.4, 49.26], [-5.67, 10.07, 47.73], [-4.73, 8.26, 47.7], [-0.43, 2.95, 44.62], [0.51, 1.15, 44.59], [-5.79, 10.4, 43.07], [-4.7, 8.12, 42.19], [0.04, 2.06, 41.27], [-6.14, 7.36, 40.39], [-5.17, 9.03, 38.86], [0.86, 4.2, 38.83], [0.07, 1.92, 35.75], [-6.27, 7.69, 35.72], [-5.29, 9.36, 34.2], [0.91, 4.05, 33.31], [-6.75, 8.6, 32.41], [-0.57, 3.3, 31.53], [-4.71, 8.07, 30.23], [1.28, 3.11, 29.83]], "largest_force_eV_per_A": 0.026}, "run_times": ["structure search with the learned potential PET-MAD and D3 (264 atoms): 705 s on 16 vCPUs (AMD EPYC).", "r²SCAN+rVV10 potentials and edges of a bulk crystal in our DFT code, 2 runs (8 to 24 atoms): 4 to 5 s each on 16 vCPUs (AMD EPYC).", "HSE06 band edges of a bulk crystal in our DFT code, 2 runs (8 to 24 atoms): 6 to 12 s each on 16 vCPUs (AMD EPYC).", "r²SCAN+rVV10 relaxation of a slab in our DFT code, 3 runs (120 to 264 atoms): 101 to 899 s each on 16 vCPUs (AMD EPYC, Intel Xeon).", "r²SCAN+rVV10 single point of a slab in our DFT code, 3 runs (120 to 264 atoms): 68 to 1,120 s each on 16 vCPUs (AMD EPYC, Intel Xeon)."]}